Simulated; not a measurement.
{"formula": "KAc4F13", "space_group": "I-4", "property": "Bader charges", "method": {"name": "r²SCAN, with Bader's analysis of the density", "program": "our DFT code", "known_error": "In our tests on over 100 crystals, our DFT code's and VASP's mean charges of an element differed by 0.01 e in the median, and by about 0.3 e at most, in perchlorates, where our DFT code's match a calculation with all the electrons."}, "notes": ["A Bader charge is not an oxidation state: in a salt it's usually smaller, and in an alloy it also counts how the atoms share the space.", "Our own script averages the atoms' charges, and gives any maximum of the density on a bond between two like atoms of a non-metal or metalloid to those atoms.", "The values leave out spin–orbit coupling.", "The remaining notes are on the crystal's structure and ground state.", "The gap of a halide in r²SCAN is typically 25 to 35% too narrow, by our tests.", "With spin–orbit coupling a gap in r²SCAN is usually too narrow, so it needn't be nearer the real one than the gap without."], "structure": {"cell": {"a": 9.516, "c": 6.19}, "sites": [["K", "2a", 0, 0, 0], ["Ac", "8g", 0.0959, 0.3058, 0.5132], ["F", "2c", 0, 0.5, 0.25], ["F", "8g", 0.0635, 0.3618, 0.9074], ["F", "8g", 0.1059, 0.8254, 0.7195], ["F", "8g", 0.1097, 0.7814, 0.2651]], "relaxed_in": "r²SCAN", "starting_structure": "a guess, made by putting other elements into another crystal's structure, and relaxing or resizing it with learned potentials"}, "values": {"mean_charges_e": {"K": 0.9, "Ac": 2.5, "F": -0.84}, "mean_basin_volumes_Å3": {"K": 18.3, "Ac": 20.1, "F": 13.9}}, "ground_state": {"method": "r²SCAN", "program": "our DFT code", "energy_above_hull_meV_per_atom": 7, "magnetic_order": "none"}, "run_times": {"this_property": ["Our DFT code, r²SCAN single point with Bader charges (18 atoms, 160 k-points): 99 s on 4 vCPUs (Intel Xeon)."]}}